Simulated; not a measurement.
{"formula": "FrTlF3", "space_group": "Fm-3m", "property": "orbital make-up of the electronic states", "method": {"name": "r²SCAN, with Löwdin's projections of the states", "program": "our DFT code", "known_error": "In our tests on 61 crystals, our DFT code and VASP agreed within 0.05 eV on a centre and 1 point on a share nine times in ten, but another choice of orbitals often changes a share by 10 to 60% of itself, and typically moves a centre by 0.1 eV, or by 0.3 for an early metal's d and 0.7 for a metal's p."}, "notes": ["Our DFT code projects the states on free atoms' orbitals, made orthogonal by Löwdin's method, and our own script averages over energy, so counts and shares are approximate.", "A shell's centre is the mean energy of the middle 80% of its filled states, over all its element's atoms, and its marks are the means around their 10% and 90% points. Its count includes its share of the bonds, so a formally empty shell has one too.", "What a shell has below the lowest energy that is counted, as in the 2s bands of N, O and F, is left out, so its count can be short.", "Energies are from the valence-band top, and states are counted down to −12 eV, or −17 for Tl 6s. A shell may have gaps between its marks, so its centre is a mean and needn't be a level. Weight in a distant band can pull a mark far out, and the centre too.", "The shares of the highest filled and the lowest empty state are means over any states that are degenerate with them. Those within 0.3 eV can differ, since a flatter band nearby can outweigh that state.", "The rest of the states lies in shells that aren't named, such as most elements' outer s, or in no orbital, as between the atoms. Most metals' empty p shells aren't projected on, so their neighbours' counts and shares take in part of that weight.", "These states are calculated without spin–orbit coupling, which would split Tl 6p.", "The remaining notes are on the crystal's structure and ground state.", "Nearly all the compounds of Fr from which the hull is built are copies of like elements' compounds, so a missing competing phase is likelier than usual.", "The gap of a halide in r²SCAN is typically 25 to 35% too narrow, by our tests."], "structure": {"cell": {"a": 9.632}, "sites": [["Fr", "8c", 0.25, 0.25, 0.25], ["Tl", "4a", 0, 0, 0], ["Tl", "4b", 0.5, 0.5, 0.5], ["F", "24e", 0.2259, 0, 0]], "relaxed_in": "r²SCAN", "starting_structure": "a guess, made by putting other elements into another crystal's structure, with its cell estimated from like compounds, by learned potentials and a fit to DFT's volumes"}, "values": {"filled_shells": {"Tl 6s": {"electrons_per_atom": 1.2, "centre_eV": -3.3, "lower_mark_eV": -6.3, "upper_mark_eV": -0.2}, "Tl 6p": {"electrons_per_atom": 0.5, "centre_eV": -4.09, "lower_mark_eV": -5.9, "upper_mark_eV": -2.3}, "F 2p": {"electrons_per_atom": 5.7, "centre_eV": -2.9, "lower_mark_eV": -4.8, "upper_mark_eV": -2.3}}, "shares_within_0.3_eV_of_the_valence_band_top_percent": {"Tl 6s": 48, "F 2p": 46, "Tl 6p": 1, "the rest": 5}, "shares_within_0.3_eV_of_the_conduction_band_bottom_percent": {"Tl 6s": 48, "F 2p": 26, "Tl 6p": 13, "the rest": 12}, "shares_of_the_highest_filled_state_percent": {"F 2p": 49, "Tl 6s": 47, "the rest": 5}, "shares_of_the_lowest_empty_state_percent": {"Tl 6s": 45, "F 2p": 24, "Tl 6p": 17, "the rest": 14}}, "ground_state": {"method": "r²SCAN", "program": "our DFT code", "energy_above_hull_meV_per_atom": 0, "magnetic_order": "none"}, "run_times": {"this_property": ["Our DFT code, r²SCAN single point with density of states (10 atoms, 5×5×5 k-mesh, 10×10×10 k-mesh for the density of states): 12 s on 16 vCPUs (Intel Xeon)."]}}